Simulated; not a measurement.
{"material": "P2/c NiWO₄(120) on R-3m LiCoO₂(0001)", "family": "junctions of semiconductors and insulators", "design": {"substrate": "LiCoO2", "film": "NiWO4", "fit": 1}, "method": "One abrupt interface between two stoichiometric slabs in vacuum, at 0 K, with the film strained to the substrate. Indices are on the axes of each space group's standard setting. Each crystal was relaxed beforehand in r²SCAN+rVV10 in VASP. The learned potential PET-MAD ranked its faces and endings, and with D3 chose the arrangement, and but for magnetic metals and some other magnets set the film's thinning and inner displacements and each slab's far face, which DFT holds as they are. r²SCAN+rVV10 in our DFT code (PAW, 480 eV, dipole correction) relaxed up to 6 Å on each side of the interface, and the same atoms of each slab alone, for up to three pairs of endings. The values are those of the pair with the highest work of separation less the cost of its two cuts, which is the potential's less what the bare slabs gain in DFT. Band edges are those of the unstrained bulk crystals in HSE06, plus any spin–orbit shift from r²SCAN in VASP, lined up by the atoms' potentials in each slab's middle, and followed to the interface along any field there.", "check_against_measurements": {"summary": "The valence offsets were compared with published measurements on 103 pairs, whatever face was measured, and the conduction offsets on 40, many of them derived from measured gaps. They were 0.91 and 0.93 eV off (root mean square). Half of the valence offsets were within 0.38 eV, but 19 missed by over 1 eV, and the worst by 3.9 eV. Sorted afterwards, those with a face that is said to be made neutral by a partly filled plane, or with a warning of a field, did no better than predicting no change, and those with a gap of over 6 eV were about 1.2 eV off. The work and the dipole are unchecked. About a fifth of the library was added after this comparison: most of its magnets, ordered alloys and semimetals, every crystal of over 24 atoms, and those with Pr, Nd or a noble gas.", "properties": {"valence offset": {"bar": "missed, with a mean error in a change of 0.92 eV, against a bar of 0.35 and 1.76 for predicting no change", "least_change_taken_as_resolved": "0.95 eV"}, "conduction offset": {"bar": "missed, with a mean error in a change of 0.70 eV, against a bar of 0.35 and 1.42 for predicting no change", "least_change_taken_as_resolved": "0.95 eV"}}}, "known_limit": "Our DFT code often warns that a k-mesh, which is shifted off Γ, lacks the crystal's symmetry. For 107 bulk crystals with that warning, the HSE06 gaps were within 0.1 eV of VASP's. Its effect on the slabs is untested.", "warnings": ["HSE06 can miss a magnet's gap by over 1 eV. It makes those of iron(III)'s and chromium(III)'s oxides too wide, and those of manganese(II)'s compounds too narrow.", "LiCoO₂ is taken to have no magnetic order, and so has no spin here, whether or not r²SCAN would give it a moment.", "Nothing tests how far the two crystals would react in time, or whether this interface could be grown. Other faces, endings or oxygen contents can give very different values."], "caution": "Some of these results are doubtful; see the notes after them.", "substrate": {"formula": "LiCoO2", "space_group": "R-3m", "lattice_lengths_A": [2.803, 2.803, 13.86], "face": "(0001)", "cells_in_the_ending": 2, "outer_planes_before_relaxing": "Li, O₂ at 1.3 Å, Co₂ at 2.3 Å", "on_the_relaxed_bare_face": "each element's outermost atom lies at a depth of 0.0 Å for Li, 0.9 Å for O and 1.9 Å for Co", "hse06_gap_eV": 4.25, "r2scan_rvv10_gap_without_spin_orbit_coupling_eV": 1.92, "spin_orbit_coupling_included": false, "bare_ionisation_energy_eV": 4.05, "bare_electron_affinity_eV": -0.21}, "film": {"formula": "NiWO4", "space_group": "P2/c", "lattice_lengths_A": [4.557, 5.634, 4.89], "face": "(120)", "cells_in_the_ending": 1, "outer_planes_before_relaxing": "Ni, O₂ at 0.4 Å, WO at 1.4 Å, O₃ at 1.7 Å (the cut goes through a plane of O₄, and leaves it partly filled, with O₂)", "on_the_relaxed_bare_face": "each element's outermost atom lies at a depth of 0.0 Å for O, 0.6 Å for Ni and 1.2 Å for W", "note": "The lattice lengths are the unstrained crystal's, and the bare levels the strained film's.", "hse06_gap_eV": 3.89, "r2scan_rvv10_gap_without_spin_orbit_coupling_eV": 2.11, "spin_orbit_coupling_included": false, "bare_ionisation_energy_eV": 8.2, "bare_electron_affinity_eV": 4.31}, "fit": "1 cell of NiWO₄(120) on 8 of LiCoO₂(0001), with [001] along [1-100], in 54.4 Å² and 224 atoms; the film is strained by +4.7% and −0.7% in the plane and −1.5% along its normal", "values": {"valence_offset_eV": -1.26, "conduction_offset_eV": -1.62, "work_of_separation_J_per_m2": 1.19, "shortest_distance_across_A": 1.91, "interface_dipole_eV": 2.89, "alignment": "staggered (type II), with the lower conduction edge in NiWO₄ and the higher valence edge in LiCoO₂"}, "standard_errors": {}, "definitions": {"valence_offset_eV": "The film's valence edge less the substrate's.", "conduction_offset_eV": "The film's conduction edge less the substrate's.", "work_of_separation_J_per_m2": "The energy to part the interface into two relaxed slabs, with the film still strained.", "shortest_distance_across_A": "The shortest distance between an atom of the substrate and one of the film.", "interface_dipole_eV": "How far joining raises the film's levels against the substrate's, from where a common vacuum level puts them."}, "search": ["the learned potential PET-MAD, with D3's dispersion, relaxed 32 placings, and has a work of separation of 1.28 J/m² for this one", "LiCoO₂(0001) is made neutral by a partly filled outer plane, and ends, before relaxing and in 2 cells of its face, in Li, O₂ at 1.3 Å, Co₂ at 2.3 Å", "NiWO₄ ends, before relaxing and in one cell of its face, in Ni, O₂ at 0.4 Å, WO at 1.4 Å, O₃ at 1.7 Å (the cut goes through a plane of O₄, and leaves it partly filled, with O₂)", "the potential has no spin, and was given Mg in place of Ni"], "other_endings": [], "bonding": "shortest distance across 1.91 Å (O–Li, the film's atom first); contacts within 1.17 times their covalent radii and 0.7 Å of both atoms' shortest: O–Li 7.3 per nm² at 1.91–2.13 Å, Ni–O 3.7 per nm² at 1.99–2.11 Å, Ni–Co 1.8 per nm² at 2.68 Å", "magnetism": ["bulk NiWO₄ is antiferromagnetic, with 1.6 µB on Ni, which came lowest from 7 collinear starts in VASP's r²SCAN before it was relaxed, by 11 meV for each magnetic atom; longer and non-collinear orders weren't tried, and the real crystal's may differ", "in our DFT code's spheres, which differ from VASP's, its magnetic atoms nearest the interface have 1.6 µB on Ni, against 1.6 µB on Ni at the bare face; inside the slab they have 1.6 µB on Ni", "NiWO₄'s cells are counted as magnetic ones, and its slab's moments needn't cancel", "NiWO₄'s edges leave out spin–orbit coupling", "with spins started as in the bulk, the joined cell has 0.2 µB, and its parts 0.0"], "moments_of_the_structures_atoms_bohr_magnetons": [0.0, -0.0, -0.0, 0.0, -0.0, -0.0, -0.0, -0.0, 0.0, 0.0, 0.0, 0.0, 0.0, 0.0, 0.0, 0.0, 0.0, 0.0, 0.0, 0.0, 0.0, 0.0, 0.0, -0.0, 0.0, 0.01, 0.0, 0.0, 0.02, -0.0, 0.01, 0.0, -0.0, 0.0, 0.0, 0.0, 0.0, -0.0, -0.0, -0.0, 0.0, 0.0, 0.0, 0.0, 0.0, 0.0, 0.0, 0.0, -0.0, 0.0, 0.0, 0.0, -0.0, 0.0, 0.0, 0.0, 0.0, 0.0, 0.0, -0.0, 0.0, -0.0, -0.0, 0.0, 0.0, -0.0, -0.0, 0.0, 0.0, 0.0, -0.0, -0.0, 0.0, 0.0, 0.0, 0.0, 0.0, 0.0, 0.0, -0.0, 0.0, 0.0, 0.0, -0.0, 0.0, -0.0, -0.0, -0.0, -0.0, 0.0, 0.0, 0.01, -0.0, 0.0, -0.0, -0.0, 0.0, 0.0, -0.0, -0.0, -0.0, -0.0, -0.0, 0.0, -0.0, -0.0, 0.0, 0.0, 0.0, 0.0, 0.0, 0.0, -0.0, 0.0, -0.0, 0.0, -0.0, 0.0, 0.0, -0.0, 0.0, -0.0, 0.0, 0.02, 0.01, 0.07, 0.03, -0.0, -1.6, -0.04, -0.04, -0.01, -0.03, 0.03, 0.02, -0.04, 0.0, 1.66, 0.02, -0.1, 0.02, -0.07, -1.64, -0.0, 0.02, -0.04, -0.06, 0.03, -0.01, -1.64, -0.05, 0.02, -0.03, 0.05, 1.65, -0.0, -0.02, 0.05, 0.05, -0.02, 0.0, 1.65, 0.06, -0.02, 0.02, -0.06, -1.64, -0.0, 0.02, -0.05, -0.05, 0.03, -0.0, -1.64, -0.06, 0.02, -0.02, 0.06, 1.64, 0.0, -0.02, 0.05, 0.05, -0.02, 0.0, 1.64, 0.06, -0.01, 0.02, -0.06, -1.64, -0.0, 0.02, -0.05, -0.05, 0.02, -0.0, -1.64, -0.06, 0.02, -0.01, 0.06, 1.64, 0.01, -0.04, 0.06, 0.05, -0.02, 0.0, 1.63, 0.06, -0.04, 0.02, -0.02, -1.5, 0.0, 0.01, -0.02, -0.0, 0.03, 0.02, 0.03, 0.03, 1.59], "structure": {"cell_A": [[-4.205, -2.428, 0.0], [5.606, -9.71, 0.0], [0.0, 0.0, 51.84]], "symbols": "Li O O Co Co O O Li Li O O Co Co O O Li Li O O Co Co O O Li Li O O Co Co O O Li Li O O Co Co O O Li Li O O Co Co O O Li Li O O Co Co O O Li Li O O Co Co O O Li Li O O Co Co O O Li Li O O Co Co O O Li Li O O Co Co O O Li Li O O Co Co O O Li Li O O Co Co O O Li Li O O Co Co O O Li Li O O Co Co O O Li Li O O Co Co O O Li Ni O O W O O O O W Ni O O O O Ni W O O O O W Ni O O O O Ni W O O O O W Ni O O O O Ni W O O O O W Ni O O O O Ni W O O O O W Ni O O O O Ni W O O O O W Ni O O O O Ni W O O O O W Ni O O O O Ni W O O O O W O O Ni", "substrate_atoms": 128, "positions_from_the_learned_potential_A": [[1.36, -8.93, 6.69], [0.01, -9.7, 7.64], [1.38, -7.29, 7.58], [2.81, -8.09, 8.59], [-0.01, -8.1, 8.64], [1.42, -8.89, 9.64], [2.79, -6.48, 9.63], [1.4, -7.28, 10.93], [0.0, -9.71, 10.94], [-0.0, -8.09, 12.24], [2.8, -8.09, 12.24], [2.8, -6.47, 13.26], [1.4, -8.9, 13.26], [1.4, -7.28, 14.28], [0.0, -9.71, 14.28], [2.8, -8.09, 15.57], [0.0, -8.09, 15.57], [1.4, -8.9, 16.86], [2.8, -6.47, 16.86], [0.0, -9.71, 17.88], [1.4, -7.28, 17.88], [2.8, -8.09, 18.91], [0.0, -8.09, 18.91], [2.82, -6.47, 20.22], [1.4, -8.9, 20.23], [1.4, -7.3, 21.5], [0.02, -9.69, 21.52], [0.01, -8.08, 22.58], [2.8, -8.08, 22.51], [2.76, -6.47, 23.51], [1.43, -8.89, 23.54], [1.58, -5.52, 24.74], [-0.04, -6.5, 6.69], [-1.39, -7.28, 7.64], [-0.02, -4.87, 7.58], [1.41, -5.66, 8.59], [-1.41, -5.67, 8.64], [0.01, -6.47, 9.64], [1.39, -4.06, 9.63], [0.0, -4.86, 10.93], [-1.4, -7.28, 10.94], [-1.4, -5.66, 12.24], [1.4, -5.66, 12.24], [1.4, -4.05, 13.26], [0.0, -6.47, 13.26], [0.0, -4.86, 14.28], [-1.4, -7.28, 14.28], [1.4, -5.66, 15.57], [-1.4, -5.66, 15.57], [-0.0, -6.47, 16.86], [1.4, -4.05, 16.86], [-1.4, -7.28, 17.88], [0.0, -4.86, 17.88], [1.4, -5.66, 18.91], [-1.4, -5.66, 18.91], [1.4, -4.04, 20.21], [0.0, -6.48, 20.21], [0.01, -4.84, 21.45], [-1.36, -7.28, 21.48], [-1.38, -5.66, 22.47], [1.41, -5.66, 22.46], [1.44, -4.05, 23.48], [0.03, -6.41, 23.5], [-1.43, -5.65, 24.75], [-1.44, -4.07, 6.69], [-2.79, -4.85, 7.64], [-1.42, -2.44, 7.58], [0.01, -3.23, 8.59], [-2.81, -3.24, 8.64], [-1.39, -4.04, 9.64], [-0.02, -1.63, 9.63], [-1.4, -2.43, 10.93], [-2.8, -4.85, 10.94], [-2.8, -3.24, 12.24], [-0.0, -3.24, 12.24], [0.0, -1.62, 13.26], [-1.4, -4.05, 13.26], [-1.4, -2.43, 14.28], [-2.8, -4.86, 14.28], [0.0, -3.24, 15.57], [-2.8, -3.24, 15.57], [-1.4, -4.05, 16.86], [-0.0, -1.62, 16.86], [-2.8, -4.86, 17.88], [-1.4, -2.43, 17.88], [0.0, -3.24, 18.91], [-2.8, -3.24, 18.91], [-0.01, -1.62, 20.24], [-1.4, -4.03, 20.23], [-1.42, -2.42, 21.55], [-2.81, -4.84, 21.49], [-2.82, -3.26, 22.58], [0.01, -3.25, 22.53], [-0.01, -1.65, 23.52], [-1.39, -4.07, 23.54], [-1.25, -2.45, 24.68], [-2.85, -1.64, 6.69], [-4.19, -2.42, 7.64], [2.79, -9.72, 7.58], [-1.39, -0.81, 8.59], [1.39, -10.52, 8.64], [-2.79, -1.61, 9.64], [4.19, -8.91, 9.63], [2.81, -9.71, 10.93], [-4.2, -2.43, 10.94], [1.4, -10.52, 12.24], [4.2, -10.52, 12.24], [4.2, -8.9, 13.26], [2.8, -11.33, 13.26], [2.8, -9.71, 14.28], [1.4, -12.14, 14.28], [4.2, -10.52, 15.57], [1.4, -10.52, 15.57], [2.8, -11.33, 16.86], [4.2, -8.9, 16.86], [1.4, -12.14, 17.88], [2.8, -9.71, 17.88], [4.2, -10.52, 18.91], [1.4, -10.52, 18.91], [4.2, -8.91, 20.24], [-2.8, -1.62, 20.25], [2.8, -9.72, 21.53], [5.58, -9.72, 21.56], [1.4, -10.51, 22.55], [4.19, -10.52, 22.59], [4.2, -8.88, 23.55], [-2.86, -1.66, 23.65], [2.66, -8.14, 24.85], [0.75, -3.59, 44.61], [-3.2, -4.14, 45.04], [1.59, -5.29, 45.15], [1.49, -6.61, 43.93], [-0.25, -6.81, 43.77], [2.3, -8.16, 44.19], [2.69, -11.22, 43.96], [-0.98, -3.59, 43.64], [-2.92, -3.21, 43.54], [3.42, -9.56, 43.03], [4.45, -7.9, 42.53], [1.35, -3.07, 42.71], [-0.34, -1.06, 42.7], [2.09, -5.9, 42.39], [-1.18, -6.56, 42.04], [-0.28, -3.19, 41.74], [-2.17, -2.94, 41.6], [-0.17, -4.9, 41.31], [0.44, -7.77, 41.32], [2.52, -9.74, 41.19], [0.6, -9.54, 41.0], [1.52, -6.24, 40.45], [2.33, -4.36, 40.14], [4.92, -9.12, 40.13], [3.17, -7.37, 40.1], [0.12, -2.34, 40.21], [-3.21, -2.96, 39.8], [3.28, -9.4, 39.28], [1.38, -9.12, 39.09], [-2.14, -1.43, 38.92], [-1.66, -4.2, 38.95], [0.42, -6.23, 38.78], [-1.47, -5.95, 38.59], [-0.57, -2.63, 38.16], [0.36, -0.83, 37.81], [2.85, -5.62, 37.8], [1.14, -3.78, 37.71], [3.62, -8.57, 37.71], [0.35, -9.2, 37.35], [1.25, -5.88, 36.92], [-0.65, -5.6, 36.73], [1.44, -7.63, 36.56], [1.92, -10.4, 36.59], [-1.6, -2.72, 36.42], [-3.5, -2.43, 36.23], [3.01, -8.82, 35.8], [3.94, -7.03, 35.45], [0.83, -2.11, 35.44], [4.72, -9.98, 35.35], [1.6, -5.05, 35.35], [-1.67, -5.69, 34.99], [-0.77, -2.36, 34.57], [-2.67, -2.09, 34.37], [-0.58, -4.11, 34.2], [-0.1, -6.88, 34.23], [1.98, -8.91, 34.06], [0.09, -8.63, 33.87], [0.99, -5.31, 33.44], [1.92, -3.51, 33.09], [4.41, -8.3, 33.08], [2.7, -6.46, 32.99], [-0.42, -1.54, 32.99], [-3.7, -2.17, 32.63], [2.81, -8.56, 32.21], [0.91, -8.28, 32.01], [3.0, -10.3, 31.84], [-2.12, -3.37, 31.87], [-0.04, -5.39, 31.7], [-1.91, -5.12, 31.55], [-1.08, -1.84, 31.02], [5.34, -9.7, 30.64], [2.39, -4.72, 30.68], [0.67, -2.92, 30.6], [3.16, -7.73, 30.63], [-0.18, -8.3, 30.35], [0.78, -4.96, 29.77], [-1.11, -4.71, 29.65], [0.87, -6.73, 29.41], [1.39, -9.61, 29.37], [-2.26, -1.97, 29.23], [1.42, -11.37, 29.05], [2.43, -7.97, 28.73], [3.4, -6.22, 28.34], [0.09, -1.29, 28.27], [3.99, -9.18, 28.23], [1.18, -4.14, 28.25], [-2.43, -4.66, 28.25], [-1.53, -1.62, 27.38], [2.2, -11.04, 27.11], [-1.5, -3.35, 26.9], [-1.28, -7.17, 25.95], [1.5, -7.68, 26.78], [-0.17, -8.32, 26.71], [4.14, -7.44, 25.86], [-1.05, -0.82, 25.86], [1.24, -11.3, 25.18]], "relaxed_positions_A": [[1.36, -8.93, 6.69], [0.01, -9.7, 7.64], [1.38, -7.29, 7.58], [2.81, -8.09, 8.59], [-0.01, -8.1, 8.64], [1.42, -8.89, 9.64], [2.79, -6.48, 9.63], [1.4, -7.28, 10.93], [0.0, -9.71, 10.94], [0.0, -8.09, 12.24], [2.8, -8.09, 12.24], [2.8, -6.47, 13.26], [1.4, -8.9, 13.26], [1.4, -7.28, 14.28], [0.0, -9.71, 14.28], [2.8, -8.09, 15.57], [0.0, -8.09, 15.57], [1.4, -8.9, 16.86], [2.8, -6.47, 16.86], [0.0, -9.71, 17.88], [1.4, -7.28, 17.88], [2.8, -8.09, 18.91], [0.0, -8.09, 18.91], [2.82, -6.47, 20.21], [1.4, -8.9, 20.22], [1.41, -7.32, 21.5], [0.02, -9.7, 21.53], [0.01, -8.09, 22.58], [2.81, -8.09, 22.52], [2.76, -6.49, 23.52], [1.44, -8.9, 23.55], [1.57, -5.54, 24.75], [-0.04, -6.5, 6.69], [-1.39, -7.28, 7.64], [-0.02, -4.87, 7.58], [1.41, -5.66, 8.59], [-1.41, -5.67, 8.64], [0.01, -6.47, 9.64], [1.39, -4.06, 9.63], [0.0, -4.86, 10.93], [-1.4, -7.28, 10.94], [-1.4, -5.66, 12.24], [1.4, -5.66, 12.24], [1.4, -4.05, 13.26], [0.0, -6.47, 13.26], [0.0, -4.86, 14.28], [-1.4, -7.28, 14.28], [1.4, -5.66, 15.57], [-1.4, -5.66, 15.57], [0.0, -6.47, 16.86], [1.4, -4.05, 16.86], [-1.4, -7.28, 17.88], [0.0, -4.86, 17.88], [1.4, -5.66, 18.91], [-1.4, -5.66, 18.91], [1.4, -4.05, 20.19], [0.0, -6.48, 20.2], [0.01, -4.85, 21.45], [-1.36, -7.3, 21.48], [-1.38, -5.67, 22.46], [1.42, -5.67, 22.46], [1.45, -4.06, 23.49], [0.03, -6.42, 23.51], [-1.41, -5.68, 24.74], [-1.44, -4.07, 6.69], [-2.79, -4.85, 7.64], [-1.42, -2.44, 7.58], [0.01, -3.23, 8.59], [-2.81, -3.24, 8.64], [-1.39, -4.04, 9.64], [-0.02, -1.63, 9.63], [-1.4, -2.43, 10.93], [-2.8, -4.85, 10.94], [-2.8, -3.24, 12.24], [0.0, -3.24, 12.24], [0.0, -1.62, 13.26], [-1.4, -4.05, 13.26], [-1.4, -2.43, 14.28], [-2.8, -4.86, 14.28], [0.0, -3.24, 15.57], [-2.8, -3.24, 15.57], [-1.4, -4.05, 16.86], [0.0, -1.62, 16.86], [-2.8, -4.86, 17.88], [-1.4, -2.43, 17.88], [0.0, -3.24, 18.91], [-2.8, -3.24, 18.91], [-0.0, -1.62, 20.23], [-1.4, -4.04, 20.21], [-1.43, -2.43, 21.55], [-2.81, -4.85, 21.49], [-2.83, -3.28, 22.57], [0.01, -3.26, 22.52], [-0.0, -1.68, 23.52], [-1.39, -4.08, 23.54], [-1.28, -2.46, 24.67], [-2.85, -1.64, 6.69], [-4.19, -2.42, 7.64], [2.79, -9.72, 7.58], [-1.39, -0.81, 8.59], [1.39, -10.52, 8.64], [-2.79, -1.61, 9.64], [4.19, -8.91, 9.63], [2.81, -9.71, 10.93], [-4.2, -2.43, 10.94], [1.4, -10.52, 12.24], [4.2, -10.52, 12.24], [4.2, -8.9, 13.26], [2.8, -11.33, 13.26], [2.8, -9.71, 14.28], [1.4, -12.14, 14.28], [4.2, -10.52, 15.57], [1.4, -10.52, 15.57], [2.8, -11.33, 16.86], [4.2, -8.9, 16.86], [1.4, -12.14, 17.88], [2.8, -9.71, 17.88], [4.2, -10.52, 18.91], [1.4, -10.52, 18.91], [4.2, -8.91, 20.23], [-2.79, -1.62, 20.23], [2.81, -9.73, 21.54], [5.58, -9.74, 21.55], [1.41, -10.52, 22.55], [4.2, -10.54, 22.59], [4.22, -8.91, 23.56], [-2.87, -1.69, 23.66], [2.65, -8.17, 24.88], [0.7, -3.57, 44.54], [-3.26, -4.12, 44.97], [1.53, -5.27, 45.07], [1.44, -6.58, 43.86], [-0.3, -6.79, 43.7], [2.25, -8.14, 44.12], [2.64, -11.2, 43.89], [-1.04, -3.56, 43.57], [-2.97, -3.19, 43.47], [3.36, -9.53, 42.96], [4.39, -7.87, 42.46], [1.3, -3.05, 42.63], [-0.4, -1.04, 42.63], [2.03, -5.88, 42.32], [-1.24, -6.54, 41.97], [-0.34, -3.16, 41.67], [-2.22, -2.92, 41.53], [-0.23, -4.88, 41.24], [0.39, -7.75, 41.25], [2.46, -9.72, 41.12], [0.54, -9.51, 40.93], [1.46, -6.22, 40.38], [2.27, -4.34, 40.06], [4.87, -9.1, 40.06], [3.12, -7.34, 40.03], [0.07, -2.32, 40.14], [-3.26, -2.94, 39.73], [3.22, -9.37, 39.21], [1.32, -9.09, 39.02], [-2.2, -1.41, 38.85], [-1.72, -4.18, 38.88], [0.37, -6.21, 38.71], [-1.53, -5.93, 38.52], [-0.63, -2.61, 38.09], [0.31, -0.81, 37.74], [2.79, -5.6, 37.73], [1.08, -3.76, 37.64], [3.57, -8.55, 37.64], [0.29, -9.18, 37.28], [1.2, -5.86, 36.85], [-0.7, -5.58, 36.66], [1.39, -7.6, 36.49], [1.87, -10.38, 36.52], [-1.65, -2.69, 36.35], [-3.55, -2.41, 36.16], [2.96, -8.8, 35.73], [3.89, -7.0, 35.38], [0.77, -2.09, 35.37], [4.66, -9.95, 35.28], [1.55, -5.03, 35.28], [-1.73, -5.66, 34.92], [-0.83, -2.34, 34.49], [-2.72, -2.06, 34.3], [-0.64, -4.09, 34.13], [-0.16, -6.86, 34.16], [1.93, -8.89, 33.99], [0.03, -8.61, 33.8], [0.93, -5.28, 33.37], [1.86, -3.49, 33.02], [4.35, -8.28, 33.01], [2.64, -6.44, 32.92], [-0.48, -1.52, 32.92], [-3.75, -2.15, 32.56], [2.76, -8.54, 32.13], [0.86, -8.26, 31.94], [2.95, -10.28, 31.77], [-2.18, -3.35, 31.8], [-0.1, -5.37, 31.63], [-1.99, -5.1, 31.44], [-1.15, -1.78, 31.02], [5.34, -9.69, 30.65], [2.35, -4.74, 30.64], [0.56, -2.95, 30.62], [3.14, -7.69, 30.58], [-0.16, -8.32, 30.21], [0.73, -4.96, 29.74], [-1.21, -4.76, 29.56], [0.84, -6.73, 29.36], [1.4, -9.58, 29.38], [-2.2, -1.88, 29.26], [1.48, -11.35, 29.05], [2.41, -7.96, 28.72], [3.35, -6.24, 28.35], [0.18, -1.24, 28.28], [4.03, -9.16, 28.24], [1.13, -4.08, 28.25], [-2.37, -4.69, 27.99], [-1.48, -1.53, 27.38], [2.25, -10.98, 27.13], [-1.44, -3.27, 26.9], [-1.26, -7.19, 25.95], [1.51, -7.73, 26.81], [-0.16, -8.35, 26.72], [4.12, -7.48, 25.89], [-0.97, -0.73, 25.87], [1.23, -11.22, 25.13]], "largest_force_eV_per_A": 0.047}, "notes_on_the_results": {"warnings": ["LiCoO₂'s bare levels, and so the dipole, are those of its partly filled plane, and may be far from a real surface's. So may the line-up, where the crystals hardly bond.", "NiWO₄'s bare levels, and so the dipole, are those of its partly filled plane, and may be far from a real surface's. So may the line-up, where the crystals hardly bond.", "The joined cell has next to no gap in r²SCAN, so the offsets depend on how the states there are filled.", "The joined cell has rearranged, moving an atom of Li in LiCoO₂ by 1.8 Å and an atom of O in NiWO₄ by 1.7 Å, and another search could end elsewhere."]}, "run_times": ["structure search with the learned potential PET-MAD and D3 (224 atoms): 618 s on 16 vCPUs (AMD EPYC).", "r²SCAN+rVV10 potentials and edges of a bulk crystal in our DFT code, 2 runs (4 to 24 atoms): 6 to 18 s each on 16 vCPUs (AMD EPYC).", "HSE06 band edges of a bulk crystal in our DFT code (4 atoms): 6 s on 16 vCPUs (AMD EPYC).", "HSE06 band edges of a bulk crystal in our DFT code (24 atoms): 15 s on 60 vCPUs (AMD EPYC).", "r²SCAN+rVV10 relaxation of a slab in our DFT code, 4 runs (96 to 224 atoms): 159 to 6,978 s each on 16 vCPUs (AMD EPYC, Intel Xeon).", "r²SCAN+rVV10 single point of a slab in our DFT code (224 atoms): 623 s on 60 vCPUs (Intel Xeon).", "r²SCAN+rVV10 single point of a slab in our DFT code, 2 runs (96 to 128 atoms): 76 to 168 s each on 16 vCPUs (AMD EPYC, Intel Xeon)."]}